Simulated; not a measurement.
{"series": "Adsorption of compounds of W on 4H-SiC(0001), with one OH on each top Si atom", "what_changes": "the ligands", "about": "These values are gathered from the members' own records, and the series may have further members that aren't given here. A pair of members is compared in the methods that have both. The methods disagree on it if two put it in opposite orders, each by more than any stated margin, and it's otherwise too close to tell if one is within that margin. Signs are counted likewise. A percentage is null where the mean size is within the margin. Agreement between methods doesn't show that they're right.", "quantities": [{"quantity": "adsorption energy, in eV", "methods_and_checks": ["Plane-wave PAW DFT, with one adsorbate in a periodic slab's cell. A learned potential proposed the poses, r²SCAN+rVV10 relaxed the best, and the other functionals took its lowest structure, which they relaxed again on metals and left as it was elsewhere, so another form may be lower in them. Each value is for the lowest structure found in which the adsorbate stays whole, counted from the clean slab and the free adsorbate, and is negative for binding. A member that reacted in every start, or in effect in its lowest structure, is missing. Reactions weren't searched for and no barrier was calculated, so a member with no remark on a lower product may be only metastable too. Members can also differ in their cell, as each one's coverage shows, and unlike surfaces in their slab's thickness and in how fully they're ended."], "members": [{"member": "WCl5", "note": "1.0 per nm²; no bond to the surface; its class is unchecked against measurements", "r²SCAN+rVV10": -0.46, "rev-vdW-DF2": -0.37, "RPBE-D3": -0.45, "HSE06-D3": -0.58, "ωB97M-V": -0.51}, {"member": "WF6", "note": "1.0 per nm²; no bond to the surface; its class is unchecked against measurements", "r²SCAN+rVV10": -0.31, "rev-vdW-DF2": -0.21, "RPBE-D3": -0.28, "HSE06-D3": -0.33, "ωB97M-V": -0.3}, {"member": "W(CO)6", "note": "1.0 per nm²; no bond to the surface; its class is unchecked against measurements", "r²SCAN+rVV10": -0.42, "rev-vdW-DF2": -0.32, "RPBE-D3": -0.39, "HSE06-D3": -0.46, "ωB97M-V": -0.45}, {"member": "W(NtBu)2(NMe2)2", "note": "0.6 per nm²; no bond to the surface; its class is unchecked against measurements", "r²SCAN+rVV10": -0.82, "rev-vdW-DF2": -0.68, "RPBE-D3": -0.79, "HSE06-D3": -0.85, "ωB97M-V": -0.91}], "agreement": {"margin": 0.05, "all methods": {"on_each_member's_sign": {"agree": 4, "disagree": 0}, "on_each_pair's_order": {"agree": 5, "disagree": 0, "too_close_to_tell": 1}}, "rev-vdW-DF2 against r²SCAN+rVV10": {"on_each_member's_sign": {"agree": 4, "disagree": 0}, "on_each_pair's_order": {"agree": 5, "disagree": 0, "too_close_to_tell": 1}, "mean_difference": 0.107, "mean_absolute_difference_as_percent_of_the_mean_size": 21.4, "mean_absolute_difference_in_changes_between_members_as_percent_of_their_mean_size": 9.6}, "RPBE-D3 against r²SCAN+rVV10": {"on_each_member's_sign": {"agree": 4, "disagree": 0}, "on_each_pair's_order": {"agree": 5, "disagree": 0, "too_close_to_tell": 1}, "mean_difference": 0.025, "mean_absolute_difference_as_percent_of_the_mean_size": 5.0, "mean_absolute_difference_in_changes_between_members_as_percent_of_their_mean_size": 3.8}, "HSE06-D3 against r²SCAN+rVV10": {"on_each_member's_sign": {"agree": 4, "disagree": 0}, "on_each_pair's_order": {"agree": 5, "disagree": 0, "too_close_to_tell": 1}, "mean_difference": -0.0525, "mean_absolute_difference_as_percent_of_the_mean_size": 10.4, "mean_absolute_difference_in_changes_between_members_as_percent_of_their_mean_size": 19.7}, "ωB97M-V against r²SCAN+rVV10": {"on_each_member's_sign": {"agree": 4, "disagree": 0}, "on_each_pair's_order": {"agree": 5, "disagree": 0, "too_close_to_tell": 1}, "mean_difference": -0.04, "mean_absolute_difference_as_percent_of_the_mean_size": 9.0, "mean_absolute_difference_in_changes_between_members_as_percent_of_their_mean_size": 20.4}}}]}